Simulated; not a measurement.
{"material": "P-3m1 Ti₂O(0001) on Pnma SrZnO₂(001)", "family": "metals on semiconductors and insulators", "design": {"substrate": "SrZnO2", "film": "Ti2O", "fit": 1}, "method": "One abrupt interface between two stoichiometric slabs in vacuum, at 0 K, with the film strained to the substrate. Indices are on the axes of each space group's standard setting. Each crystal was relaxed beforehand in r²SCAN+rVV10 in VASP. The learned potential PET-MAD ranked its faces and endings, and with D3 chose the arrangement, and but for magnetic metals and some other magnets set the film's thinning and inner displacements and each slab's far face, which DFT holds as they are. r²SCAN+rVV10 in our DFT code (PAW, 480 eV, dipole correction) relaxed up to 6 Å on each side of the interface, and the same atoms of each slab alone, for up to three pairs of endings. The values are those of the pair with the highest work of separation less the cost of its two cuts, which is the potential's less what the bare slabs gain in DFT. Band edges are those of the unstrained bulk crystals in HSE06, plus any spin–orbit shift from r²SCAN in VASP, lined up by the atoms' potentials in each slab's middle, and followed to the interface along any field there.", "check_against_measurements": {"summary": "The barriers were compared with published measurements on 249 pairs, whatever face was measured and with a pair's two barriers related by its measured gap, and were 0.45 eV off for electrons and 0.53 for holes (root mean square), with the largest misses on wide gaps. Their differences between two substrates under one metal beat predicting none, though for electrons only narrowly without the gaps of over 5 eV, but those between two metals on one substrate didn't: they were 0.44 eV off against 0.38, though 70% of those measured at 0.2 eV or more had the right sign. The works were compared with those of 62 pairs, mostly from liquid drops on ceramics or glass and then raised by 28% (the median by which the solid metals' calculated surface energies exceed their liquids' measured surface tensions), and were 0.76 J/m² too high on average, most of all on nitrides, SiC and diamond, and their differences were worse than predicting none (1.04 against 0.54 J/m²). The dipole is unchecked. Where two metals' barriers were calculated to differ by 0.65 eV or more, the measured difference was typically a third of that, so a ranking of metals is the calculation's, and may not hold in real contacts. The 25 electron barriers that were calculated at 0.6 eV or less, with 1.5 eV or more for holes, were 0.5 eV too low on average. About a fifth of the library was added after this comparison: most of its magnets, ordered alloys and semimetals, every crystal of over 24 atoms, and those with Pr, Nd or a noble gas. Eleven electron barriers with those metals, seven of them Cr's, were then 0.77 eV off, or 0.43 without Cr on BN, which was 2.2 eV too low. Three more were stopped unfinished.", "properties": {"electron barrier": {"bar": "missed, with an error in a change of substrate of 0.63 eV, against a bar of 0.40 and 1.31 for predicting no change", "least_change_taken_as_resolved": "0.65 eV"}, "hole barrier": {"bar": "missed, with an error in a change of substrate of 0.80 eV, against a bar of 0.40 and 1.71 for predicting no change", "least_change_taken_as_resolved": "0.8 eV"}}, "failed": {"a barrier's change between two metals on one substrate": "an error of 0.44 eV, against a bar of 0.40 and 0.38 for predicting no change", "work of separation": "an error in a change of 1.04 J/m², against a bar of 0.45 and 0.54 for predicting no change"}}, "known_limit": "Against measurements of liquid metals on crystals with a gap, this method's works of separation did worse than predicting no change. They are those of ideal, clean faces, and can be many times the measured ones, above all on diamond, SiC and nitrides.", "warnings": ["Nothing tests how far the two crystals would react in time, or whether this interface could be grown. Other faces, endings or oxygen contents can give very different values."], "caution": "Some of these results are doubtful; see the notes after them.", "substrate": {"formula": "SrZnO2", "space_group": "Pnma", "lattice_lengths_A": [5.791, 3.333, 11.318], "face": "(001)", "cells_in_the_ending": 1, "outer_planes_before_relaxing": "O, SrZn at 1.0 Å, O₂ at 2.4 Å", "on_the_relaxed_bare_face": "each element's outermost atom lies at a depth of 0.0 Å for O, 0.7 Å for Zn and 1.0 Å for Sr", "hse06_gap_eV": 3.86, "r2scan_rvv10_gap_without_spin_orbit_coupling_eV": 2.74, "spin_orbit_coupling_included": true, "bare_ionisation_energy_eV": 6.43, "bare_electron_affinity_eV": 2.57}, "film": {"formula": "Ti2O", "space_group": "P-3m1", "lattice_lengths_A": [2.948, 2.948, 4.814], "face": "(0001)", "cells_in_the_ending": 1, "outer_planes_before_relaxing": "Ti, Ti at 2.2 Å", "on_the_relaxed_bare_face": "each element's outermost atom lies at a depth of 0.0 Å for Ti and 3.5 Å for O", "note": "The lattice lengths are the unstrained crystal's, and the bare levels the strained film's.", "bare_work_function_eV": 4.78}, "fit": "8 cells of Ti₂O(0001) on 3 of SrZnO₂(001), with [11-20] along [100], in 57.9 Å² and 168 atoms; the film is strained by −1.8% and −2.1% in the plane and +1.4% along its normal", "values": {"electron_barrier_eV": 0.72, "hole_barrier_eV": 3.14, "work_of_separation_J_per_m2": 4.24, "shortest_distance_across_A": 1.92, "interface_dipole_eV": 1.49}, "standard_errors": {}, "definitions": {"electron_barrier_eV": "The substrate's conduction edge less the Fermi level.", "hole_barrier_eV": "The Fermi level less the substrate's valence edge.", "work_of_separation_J_per_m2": "The energy to part the interface into two relaxed slabs, with the film still strained.", "shortest_distance_across_A": "The shortest distance between an atom of the substrate and one of the film.", "interface_dipole_eV": "How far joining raises the film's levels against the substrate's, from where a common vacuum level puts them."}, "search": ["the learned potential PET-MAD, with D3's dispersion, relaxed 32 placings of 2 pairs of endings, and has a work of separation of 4.34 J/m² for this one", "SrZnO₂ ends, before relaxing and in one cell of its face, in O, SrZn at 1.0 Å, O₂ at 2.4 Å", "Ti₂O ends, before relaxing and in one cell of its face, in Ti, Ti at 2.2 Å"], "other_endings": [], "bonding": "shortest distance across 1.92 Å (Ti–O, the film's atom first); contacts within 1.17 times their covalent radii and 0.7 Å of both atoms' shortest: Ti–O 15.5 per nm² at 1.92–2.04 Å, Ti–Zn 3.5 per nm² at 2.85–3.27 Å", "structure": {"cell_A": [[0.0, 5.791, 0.0], [-9.999, 0.0, 0.0], [0.0, 0.0, 50.4]], "symbols": "O Zn Sr O O Sr Zn O O Zn Sr O O Sr Zn O O Zn Sr O O Sr Zn O O Zn Sr O O Sr Zn O O Zn Sr O O Sr Zn O O Zn Sr O O Sr Zn O O Zn Sr O O Sr Zn O O Zn Sr O O Sr Zn O O Zn Sr O O Sr Zn O O Zn Sr O O Sr Zn O O Zn Sr O O Sr Zn O O Zn Sr O O Sr Zn O O Ti Ti O Ti Ti O Ti Ti O Ti Ti O Ti Ti O Ti Ti O Ti Ti O Ti Ti O Ti Ti O Ti Ti O Ti Ti O Ti Ti O Ti Ti O Ti Ti O Ti Ti O Ti Ti O Ti Ti O Ti Ti O Ti Ti O Ti Ti O Ti Ti O Ti Ti O Ti Ti O Ti Ti", "substrate_atoms": 96, "positions_from_the_learned_potential_A": [[-4.17, 4.41, 7.08], [-5.83, 3.94, 7.77], [-4.17, 0.88, 8.03], [-5.83, 2.44, 9.07], [-5.83, 5.42, 9.4], [-4.17, 3.9, 10.51], [-5.83, 1.1, 10.64], [-4.16, 1.49, 11.61], [-5.83, 4.29, 12.5], [-4.17, 4.61, 13.52], [-5.83, 1.78, 13.53], [-4.17, 0.29, 14.79], [-4.17, 3.19, 14.96], [-5.83, 4.68, 16.21], [-4.17, 1.71, 16.23], [-5.83, 1.39, 17.25], [-4.17, 4.4, 18.16], [-5.83, 4.08, 19.18], [-4.17, 1.11, 19.19], [-5.83, 2.61, 20.45], [-5.83, 5.5, 20.62], [-4.17, 4.01, 21.87], [-5.83, 1.18, 21.89], [-4.17, 1.5, 22.9], [-5.85, 4.37, 23.83], [-4.17, 4.79, 24.73], [-5.84, 1.88, 24.83], [-4.19, 0.47, 26.06], [-4.18, 3.3, 26.16], [-5.82, 4.79, 27.24], [-4.22, 2.08, 27.73], [-4.37, 5.44, 29.21], [-0.83, 4.41, 7.08], [-2.5, 3.94, 7.77], [-0.83, 0.88, 8.03], [-2.5, 2.44, 9.07], [-2.5, 5.42, 9.4], [-0.83, 3.9, 10.51], [-2.5, 1.1, 10.64], [-0.83, 1.49, 11.61], [-2.5, 4.29, 12.5], [-0.83, 4.61, 13.52], [-2.5, 1.78, 13.53], [-0.83, 0.29, 14.79], [-0.83, 3.19, 14.96], [-2.5, 4.68, 16.21], [-0.83, 1.71, 16.23], [-2.5, 1.39, 17.25], [-0.83, 4.4, 18.16], [-2.5, 4.08, 19.18], [-0.83, 1.11, 19.19], [-2.5, 2.61, 20.45], [-2.5, 5.5, 20.62], [-0.83, 4.01, 21.87], [-2.5, 1.18, 21.89], [-0.83, 1.5, 22.9], [-2.48, 4.38, 23.86], [-0.8, 4.66, 24.83], [-2.49, 1.89, 24.87], [-0.78, 0.33, 26.15], [-0.83, 3.19, 26.32], [-2.56, 4.84, 27.23], [-0.69, 1.67, 27.8], [-1.8, 4.23, 29.35], [-7.5, 4.41, 7.08], [-9.16, 3.94, 7.77], [-7.5, 0.88, 8.03], [-9.17, 2.44, 9.07], [-9.17, 5.42, 9.4], [-7.5, 3.9, 10.51], [-9.16, 1.1, 10.64], [-7.5, 1.49, 11.61], [-9.17, 4.29, 12.5], [-7.5, 4.61, 13.52], [-9.17, 1.78, 13.53], [-7.5, 0.29, 14.79], [-7.5, 3.19, 14.96], [-9.17, 4.68, 16.21], [-7.5, 1.71, 16.23], [-9.17, 1.39, 17.25], [-7.5, 4.4, 18.16], [-9.17, 4.08, 19.18], [-7.5, 1.11, 19.19], [-9.17, 2.61, 20.45], [-9.17, 5.5, 20.62], [-7.5, 4.01, 21.87], [-9.17, 1.18, 21.89], [-7.5, 1.5, 22.9], [-9.17, 4.32, 23.83], [-7.52, 4.68, 24.79], [-9.17, 1.81, 24.87], [-7.53, 0.33, 26.11], [-7.49, 3.18, 26.26], [-9.15, 4.6, 27.39], [-7.5, 1.73, 27.72], [-7.03, 4.24, 29.28], [-6.93, 1.25, 43.32], [-5.26, 1.25, 42.41], [-6.08, 2.7, 40.06], [-6.91, 1.25, 38.77], [-5.25, 1.25, 37.44], [-6.07, 2.71, 35.2], [-6.89, 1.27, 33.87], [-5.22, 1.27, 32.53], [-6.16, 2.68, 30.21], [-4.43, 5.59, 43.32], [-2.76, 5.59, 42.41], [-3.58, 1.25, 40.06], [-4.41, 5.6, 38.77], [-2.75, 5.6, 37.44], [-3.58, 1.25, 35.19], [-4.42, 5.6, 33.86], [-2.74, 5.59, 32.56], [-3.62, 1.2, 30.23], [-6.93, 4.15, 43.32], [-5.26, 4.15, 42.41], [-6.08, 5.59, 40.06], [-6.91, 4.15, 38.77], [-5.25, 4.15, 37.44], [-6.07, 5.6, 35.2], [-6.91, 4.16, 33.87], [-5.26, 4.14, 32.55], [-6.05, 5.58, 30.35], [-4.43, 2.7, 43.32], [-2.76, 2.7, 42.41], [-3.58, 4.15, 40.06], [-4.41, 2.7, 38.77], [-2.75, 2.7, 37.44], [-3.58, 4.15, 35.2], [-4.41, 2.7, 33.86], [-2.72, 2.67, 32.56], [-3.54, 4.1, 30.36], [-1.93, 1.25, 43.32], [-0.26, 1.25, 42.41], [-1.08, 2.7, 40.06], [-1.91, 1.25, 38.77], [-0.25, 1.25, 37.44], [-1.08, 2.7, 35.21], [-1.91, 1.25, 33.88], [-0.21, 1.27, 32.59], [-1.06, 2.74, 30.32], [-9.43, 5.59, 43.32], [-7.76, 5.59, 42.41], [-8.58, 1.25, 40.06], [-9.41, 5.6, 38.77], [-7.75, 5.6, 37.44], [-8.57, 1.26, 35.21], [-9.4, 5.61, 33.9], [-7.74, 5.63, 32.59], [-8.66, 1.34, 30.24], [-1.93, 4.15, 43.32], [-0.26, 4.15, 42.41], [-1.08, 5.59, 40.06], [-1.91, 4.15, 38.77], [-0.25, 4.15, 37.44], [-1.08, 5.6, 35.21], [-1.92, 4.15, 33.88], [-0.25, 4.15, 32.62], [-1.02, 5.64, 30.4], [-9.43, 2.7, 43.32], [-7.76, 2.7, 42.41], [-8.58, 4.15, 40.06], [-9.41, 2.7, 38.77], [-7.75, 2.7, 37.44], [-8.57, 4.15, 35.21], [-9.4, 2.7, 33.89], [-7.73, 2.7, 32.57], [-8.54, 4.19, 30.5]], "relaxed_positions_A": [[-4.17, 4.41, 7.08], [-5.83, 3.94, 7.77], [-4.17, 0.88, 8.03], [-5.83, 2.44, 9.07], [-5.83, 5.42, 9.4], [-4.17, 3.9, 10.51], [-5.83, 1.1, 10.64], [-4.16, 1.49, 11.61], [-5.83, 4.29, 12.5], [-4.17, 4.61, 13.52], [-5.83, 1.78, 13.53], [-4.17, 0.29, 14.79], [-4.17, 3.19, 14.96], [-5.83, 4.68, 16.21], [-4.17, 1.71, 16.23], [-5.83, 1.39, 17.25], [-4.17, 4.4, 18.16], [-5.83, 4.08, 19.18], [-4.17, 1.11, 19.19], [-5.83, 2.61, 20.45], [-5.83, 5.5, 20.62], [-4.17, 4.01, 21.87], [-5.83, 1.18, 21.89], [-4.17, 1.5, 22.9], [-5.85, 4.35, 23.8], [-4.18, 4.77, 24.73], [-5.84, 1.88, 24.86], [-4.19, 0.45, 26.02], [-4.18, 3.3, 26.19], [-5.82, 4.83, 27.23], [-4.27, 2.14, 27.82], [-4.36, 5.44, 29.21], [-0.83, 4.41, 7.08], [-2.5, 3.94, 7.77], [-0.83, 0.88, 8.03], [-2.5, 2.44, 9.07], [-2.5, 5.42, 9.4], [-0.83, 3.9, 10.51], [-2.5, 1.1, 10.64], [-0.83, 1.49, 11.61], [-2.5, 4.29, 12.5], [-0.83, 4.61, 13.52], [-2.5, 1.78, 13.53], [-0.83, 0.29, 14.79], [-0.83, 3.19, 14.96], [-2.5, 4.68, 16.21], [-0.83, 1.71, 16.23], [-2.5, 1.39, 17.25], [-0.83, 4.4, 18.16], [-2.5, 4.08, 19.18], [-0.83, 1.11, 19.19], [-2.5, 2.61, 20.45], [-2.5, 5.5, 20.62], [-0.83, 4.01, 21.87], [-2.5, 1.18, 21.89], [-0.83, 1.5, 22.9], [-2.48, 4.35, 23.83], [-0.8, 4.67, 24.82], [-2.49, 1.89, 24.9], [-0.78, 0.35, 26.12], [-0.83, 3.21, 26.31], [-2.55, 4.86, 27.23], [-0.69, 1.72, 27.82], [-1.8, 4.19, 29.34], [-7.5, 4.41, 7.08], [-9.16, 3.94, 7.77], [-7.5, 0.88, 8.03], [-9.17, 2.44, 9.07], [-9.17, 5.42, 9.4], [-7.5, 3.9, 10.51], [-9.16, 1.1, 10.64], [-7.5, 1.49, 11.61], [-9.17, 4.29, 12.5], [-7.5, 4.61, 13.52], [-9.17, 1.78, 13.53], [-7.5, 0.29, 14.79], [-7.5, 3.19, 14.96], [-9.17, 4.68, 16.21], [-7.5, 1.71, 16.23], [-9.17, 1.39, 17.25], [-7.5, 4.4, 18.16], [-9.17, 4.08, 19.18], [-7.5, 1.11, 19.19], [-9.17, 2.61, 20.45], [-9.17, 5.5, 20.62], [-7.5, 4.01, 21.87], [-9.17, 1.18, 21.89], [-7.5, 1.5, 22.9], [-9.17, 4.3, 23.8], [-7.53, 4.68, 24.78], [-9.17, 1.83, 24.88], [-7.54, 0.35, 26.08], [-7.5, 3.21, 26.27], [-9.15, 4.66, 27.38], [-7.5, 1.82, 27.77], [-6.98, 4.19, 29.27], [-6.92, 1.22, 43.33], [-5.25, 1.22, 42.42], [-6.07, 2.67, 40.06], [-6.91, 1.22, 38.77], [-5.24, 1.22, 37.45], [-6.07, 2.67, 35.22], [-6.89, 1.23, 33.89], [-5.23, 1.23, 32.53], [-6.13, 2.65, 30.24], [-4.42, 5.56, 43.33], [-2.75, 5.56, 42.42], [-3.57, 1.22, 40.06], [-4.41, 5.57, 38.77], [-2.74, 5.57, 37.45], [-3.57, 1.22, 35.21], [-4.41, 5.56, 33.88], [-2.74, 5.56, 32.55], [-3.61, 1.17, 30.29], [-6.92, 4.11, 43.33], [-5.25, 4.11, 42.42], [-6.07, 5.56, 40.06], [-6.91, 4.12, 38.77], [-5.24, 4.12, 37.45], [-6.07, 5.57, 35.21], [-6.9, 4.12, 33.89], [-5.25, 4.11, 32.54], [-6.05, 5.55, 30.35], [-4.42, 2.67, 43.33], [-2.75, 2.67, 42.42], [-3.57, 4.12, 40.06], [-4.41, 2.67, 38.77], [-2.74, 2.67, 37.45], [-3.58, 4.12, 35.21], [-4.4, 2.67, 33.88], [-2.73, 2.65, 32.56], [-3.53, 4.09, 30.35], [-1.92, 1.22, 43.33], [-0.25, 1.22, 42.42], [-1.07, 2.67, 40.06], [-1.91, 1.22, 38.77], [-0.24, 1.22, 37.45], [-1.07, 2.67, 35.22], [-1.91, 1.21, 33.9], [-0.22, 1.24, 32.59], [-1.08, 2.69, 30.35], [-9.42, 5.56, 43.33], [-7.75, 5.56, 42.42], [-8.57, 1.22, 40.06], [-9.41, 5.57, 38.77], [-7.74, 5.57, 37.45], [-8.57, 1.22, 35.22], [-9.4, 5.57, 33.91], [-7.74, 5.59, 32.57], [-8.63, 1.24, 30.32], [-1.92, 4.11, 43.33], [-0.25, 4.11, 42.42], [-1.07, 5.56, 40.06], [-1.91, 4.12, 38.77], [-0.24, 4.12, 37.45], [-1.07, 5.57, 35.22], [-1.91, 4.12, 33.9], [-0.24, 4.12, 32.6], [-1.01, 5.59, 30.4], [-9.42, 2.67, 43.33], [-7.75, 2.67, 42.42], [-8.57, 4.12, 40.06], [-9.41, 2.67, 38.77], [-7.74, 2.67, 37.45], [-8.57, 4.12, 35.22], [-9.39, 2.67, 33.91], [-7.73, 2.67, 32.56], [-8.53, 4.14, 30.47]], "largest_force_eV_per_A": 0.045}, "notes_on_the_results": {"warnings": ["The joined cell has rearranged, moving an atom of O in SrZnO₂ by 3.8 Å, and another search could end elsewhere.", "The crystals have begun to react or mix, and the values include that. These atoms have lost at least half of their shortest bonds to their own crystal, and are bonded to the other: 3 Zn of SrZnO₂ (from O to Ti) and 3 O of SrZnO₂ (from Zn to Ti)."]}, "run_times": ["structure search with the learned potential PET-MAD and D3 (168 atoms): 264 s on 16 vCPUs (AMD EPYC).", "r²SCAN+rVV10 potentials and edges of a bulk crystal in our DFT code (16 atoms): 10 s on 16 vCPUs (Intel Xeon).", "HSE06 band edges of a bulk crystal in our DFT code (16 atoms): 8 s on 16 vCPUs (AMD EPYC).", "r²SCAN+rVV10 relaxation of a slab in our DFT code, 3 runs (72 to 168 atoms): 51 to 874 s each on 16 vCPUs (AMD EPYC, Intel Xeon).", "r²SCAN+rVV10 single point of a slab in our DFT code (168 atoms): 472 s on 60 vCPUs (Intel Xeon).", "r²SCAN+rVV10 single point of a slab in our DFT code, 2 runs (72 to 96 atoms): 27 to 129 s each on 16 vCPUs (AMD EPYC)."]}